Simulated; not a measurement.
{"reaction": "Cu(Me-amd) + Cl → Cu(CH3NC(CH3)NCH2) + HCl", "what": "Abstraction in the gas: Cl takes H from C.", "abbreviations": {"Me-amd": "N,N'-dimethylacetamidinate, C4H9N2"}, "about": "One reaction of two uncharged molecules in the gas. The first is a precursor for atomic layer or chemical vapour deposition, a fragment of one or the product of its earlier exchanges, and the other a co-reactant, etchant, by-product or radical that it may meet. Such reactions run where doses overlap, and are only analogues of those on a surface. The reaction was listed by rule, so the same pair may react faster in another way, and its molecules may never have been made. Each is taken as a monomer, though some, such as BH3 and many of Al's, dimerise. Formulas show which atoms are joined, and no multiple bonds.", "method": {"program": "PySCF 2.15.1, in Gaussian basis sets with density fitting. Elements beyond Kr have scalar-relativistic core potentials, and lighter ones no relativity.", "search": "The learned potential OrbMol-v2 searched each molecule's shapes, conformers and spins. It sought the path from random guesses with the bonds half made, and by drawing the free molecules together, and followed each saddle down on both sides. Isomers of one complex are taken to interconvert freely.", "structures": "The lowest few forms of each molecule and the lowest path's saddles were relaxed in ωB97X-D3(BJ), in def2-TZVP with def2-SVP on C and H. So were that path's intermediates, and the reactants' complex and the deepest one where the potential binds them by over 34 kJ/mol, in one whole spin. That functional also gave the harmonic vibrations (by finite differences), the dipoles, the Mayer bond orders and the Hirshfeld charges, whose free atoms are spherical, spin-restricted Hartree–Fock ones.", "energies": "Single points on those structures in def2-TZVPD, with no counterpoise correction. ωB97M-V is the main method, and each molecule has the spin that is lowest in it. Open shells are unrestricted, and so is a singlet saddle, pair's complex or molecule with a partly filled d shell, where ωB97X-D3(BJ) finds that lower. Those states were tested for stability only in that functional, from which the others start. The d⁰ molecules of Cr, Ru and Os were tested too, unless a doubt says otherwise, but are taken as open shells only where all four functionals prefer that by 8 kJ/mol or more, since exact exchange favours it. Other singlet molecules are restricted and untested. r²SCAN has no exact exchange, and usually puts barriers too low. Spin–orbit coupling is left out, but for the levels of free O, OH and halogen atoms, which are from separate first-order PBE0 runs in our DFT code.", "CCSD(T)": "On restricted Hartree–Fock orbitals with a frozen core, in def2-TZVPP, plus MP2's change on going to def2-QZVPP. It isn't extrapolated to a complete basis. Transition metals' outer s and p shells, and the d shells of Ga to Br and In to I, are correlated in these valence bases with no counterpoise correction, which overbinds their saddles and complexes (by up to 26 kJ/mol, or 39%, in a few tests in MP2).", "thermal_terms": "Ideal gases at 1 bar, of rigid rotors with unscaled harmonic vibrations, each in one conformer. The entropy of modes under about 100 cm⁻¹ is damped by Grimme's formula. All the methods share these terms.", "rates": "Transition-state theory from the free reactants over each saddle, with Eckart's tunnelling. That is in series with their meeting, as hard spheres 5 Å across, and with the products' parting, by detailed balance with such a meeting (or for a single product, with its falling apart at kT/h). They're forward rates, in the limit of high pressure, with any complex in a steady state. An error of 10 kJ/mol changes one eightfold at 300 °C. The shared entropies' error can be tenfold too, and isn't in the spread."}, "known_errors": ["Against measurements on small molecules, ωB97M-V missed three of our five marks. Its reaction enthalpies are off by 7 kJ/mol on average (8%) in 27 cases with no transition metal, which passed, and by 20 (24%) in 14 with one, which missed. Its 16 rates of abstraction are off threefold on average, which passed. Its 12 other rates are off twentyfold, and their changes between like cases by 106%, which missed. The worst are its only two of transition metals: Ti(NMe2)4 with NH3 is ten million times too slow, for no known reason, and Fe(CO)4 with H2, which changes spin, 20,000 times too fast. Its 20 activation energies are off by 7 kJ/mol (42%), which missed. In that order CCSD(T), which lacks that Ti case, is off by 6%, 16%, elevenfold, eightfold and 21%. Four more cases have no calculated rate. Nearly all the rates are of silanes and germanes, and none is of Mo, W, Ru, Rh or Ir, nor of an exchange between centres, a silylation, an addition to an oxo or a transfer of O.", "In 47 random cases with a rate, most of them small, a separate search from other random starts gave one over ten times higher in 1 (2%), by 300,000 times, and over ten times lower in 2.", "DFT refines only the potential's lowest saddle for a stage, unless that fails. "], "molecules": {"Cu(Me-amd)": {"spin": "singlet", "reacting_bonds": ["C–H 1.10 Å, order 0.97"], "charges_e": ["Cu +0.38", "C -0.08"], "dipole_D": 0.59, "symmetry_number": 1}, "Cl": {"spin": "doublet", "dipole_D": 0.0, "symmetry_number": 1}, "Cu(CH3NC(CH3)NCH2)": {"spin": "doublet", "charges_e": ["Cu +0.34"], "dipole_D": 2.7, "symmetry_number": 1}, "HCl": {"spin": "singlet", "reacting_bonds": ["Cl–H 1.28 Å, order 0.99"], "charges_e": ["Cl -0.13"], "dipole_D": 1.26, "symmetry_number": 1}}, "reaction_enthalpy_at_298_K_kJ_mol": {"ωB97M-V": -96.2, "PW6B95-D3(BJ)": -107.8, "PBE0-D3(BJ)": -111.3, "r²SCAN-D4": -138.8, "CCSD(T)": -95.0, "range": "43.8 kJ/mol, 40% of their mean size", "signs": "agree"}, "of_which_zero_point_kJ_mol": -13.8, "reaction_entropy_at_298_K_J_mol_K": 11.9, "ωB97M-V_reaction_free_energy_at_1_bar_kJ_mol": {"100 °C": -100.9, "200 °C": -102.7, "300 °C": -104.5, "400 °C": -106.4}, "paths": [{"whole_spin": "doublet", "tries": 88, "path": "The lowest found. A lower one may exist.", "stages": [{"saddle_between": "the reactants' complex and the products' complex, by descents in DFT", "imaginary_mode_cm-1": "199i", "enthalpy_over_the_free_reactants_at_298_K_kJ_mol": {"ωB97M-V": -133.7, "PW6B95-D3(BJ)": -141.8, "PBE0-D3(BJ)": -149.6, "r²SCAN-D4": -179.2, "range": "45.5 kJ/mol, 30% of their mean size", "signs": "agree"}, "of_which_zero_point_kJ_mol": -12.6, "entropy_at_298_K_J_mol_K": -122.3, "parting": ["C–H 2.39 Å, order 0.09"], "forming": ["Cl–H 1.32 Å, order 0.84"], "other_bonds_between_the_two": ["Cu–Cl 2.32 Å, order 0.43"], "charge_on_the_first_reactants_atoms_e": 0.03, "spin_on_them": 0.95, "structure_Å": "Cu 0.00 0.00 0.00; C -1.02 -1.85 -0.88; H -1.50 -0.94 1.27; H -1.75 -2.55 -0.45; H -1.48 -1.02 -1.47; N 0.12 -2.42 -1.37; C 1.13 -1.65 -1.78; C 2.14 -2.29 -2.69; H 3.16 -2.20 -2.28; H 2.15 -1.80 -3.67; H 1.90 -3.35 -2.82; N 1.26 -0.38 -1.38; C 2.38 0.41 -1.86; H 2.43 0.44 -2.97; H 2.28 1.44 -1.50; H 3.35 0.03 -1.50; Cl -1.33 0.21 1.89"}], "lowest_complexes_found": [{"what": "the reactants' complex", "enthalpy_over_the_free_reactants_at_298_K_kJ_mol": {"ωB97M-V": -320.2, "PW6B95-D3(BJ)": -329.2, "PBE0-D3(BJ)": -339.3, "r²SCAN-D4": -376.8, "range": "56.6 kJ/mol, 17% of their mean size", "signs": "agree"}, "entropy_at_298_K_J_mol_K": -113.5, "parting": ["C–H 1.10 Å, order 0.96"], "forming": ["Cl–H 4.56 Å, order 0.00"], "other_bonds_between_the_two": ["Cu–Cl 2.12 Å, order 1.02"], "charge_on_the_first_reactants_atoms_e": 0.43, "spin_on_them": 0.92}]}], "rates": {"°C": [100, 200, 300, 400], "log10_rate_constant_cm3_per_molecule_and_s": {"ωB97M-V": [-9.4, -9.3, -9.3, -9.3], "PW6B95-D3(BJ)": [-9.4, -9.3, -9.3, -9.3], "PBE0-D3(BJ)": [-9.4, -9.3, -9.3, -9.3], "r²SCAN-D4": [-9.4, -9.3, -9.3, -9.3], "range": [0.0, 0.0, 0.0, 0.0]}, "ωB97M-V_log10_chance_per_collision": [0.0, 0.0, 0.0, 0.0], "ωB97M-V_limited_at_300_°C_by": "the reactants' meeting, so this is only a ceiling, and the need to line up can make the real rate far lower", "ωB97M-V_tunnelling_factor_at_the_highest_saddle": [1.0, 1.0, 1.0, 1.0]}, "doubts": ["Some of these results are doubtful; see the notes after them."], "notes_on_the_results": {"doubts": ["Its highest saddle lies below the free reactants in electronic energy, where transition-state theory overstates the rate. No barrier was sought on the way into the complex before it.", "At 100 °C and 1 bar a complex's free energy in ωB97M-V is 176 kJ/mol under both the free reactants' and the products'. So once collisions have cooled it the pair can be held there, and the products may come far more slowly than this rate, which counts only free reactants."]}, "run_times": ["search over shapes, conformers and spins, with the learned potential OrbMol-v2, 3 runs (2 to 16 atoms): 10 to 63 s each on 4 vCPUs (AMD EPYC).", "ωB97X-D3(BJ) relaxations and vibrations, and single points in four functionals, in PySCF, 2 runs (15 to 16 atoms): 1,085 to 1,655 s each on 8 vCPUs (AMD EPYC).", "ωB97X-D3(BJ) relaxations and vibrations, and single points in four functionals, in PySCF, 2 runs (1 to 2 atoms): 4 to 8 s each on 4 vCPUs (AMD EPYC).", "search for a reaction's path, with the learned potential OrbMol-v2 (17 atoms): 345 s on 16 vCPUs (AMD EPYC).", "ωB97X-D3(BJ) single points along a path, and a saddle search from its top, in PySCF (17 atoms): 5,765 s on 8 vCPUs (AMD EPYC).", "ωB97X-D3(BJ) relaxation of a complex, its vibrations, and single points in four functionals, in PySCF (17 atoms): 2,470 s on 8 vCPUs (AMD EPYC).", "CCSD(T) in a triple-zeta basis, and MP2 in that and a quadruple-zeta one, in PySCF, 2 runs (15 to 16 atoms): 3,527 to 16,370 s each on 32 vCPUs (AMD EPYC, Intel Xeon).", "CCSD(T) in a triple-zeta basis, and MP2 in that and a quadruple-zeta one, in PySCF, 2 runs (1 to 2 atoms): 4 s each on 4 vCPUs (AMD EPYC)."]}